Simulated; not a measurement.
{"formula": "MgNb4S8", "space_group": "P6_3/mmc", "property": "Bader charges", "method": {"name": "r²SCAN, with Bader's analysis of the density", "program": "our DFT code", "known_error": "In our tests on over 100 crystals, our DFT code's and VASP's mean charges of an element differed by 0.01 e in the median, and by about 0.3 e at most, in perchlorates, where our DFT code's match a calculation with all the electrons."}, "notes": ["Sites are numbered by element in the order of the structure's list, and are given only where an element's atoms differ by 0.05 e or more.", "A Bader charge is not an oxidation state: in a salt it's usually smaller, and in an alloy it also counts how the atoms share the space.", "Our own script averages the atoms' charges, and gives any maximum of the density on a bond between two like atoms of a non-metal or metalloid to those atoms.", "Electrons between the atoms, as in an electride, count as an atom's unless the density has a maximum there."], "caution": "The crystal's structure or ground state is in some doubt; see the notes after the results.", "values": {"mean_charges_e": {"Mg": 1.71, "Nb": 1.64, "S": -1.03}, "charges_of_unlike_sites_e": {"S1": -0.89, "S2": -1.08}, "mean_basin_volumes_Å3": {"Mg": 5.7, "Nb": 13.0, "S": 24.2}}, "structure": {"cell": {"a": 6.719, "c": 12.858}, "sites": [["Mg", "2a", 0, 0, 0], ["Nb", "2b", 0, 0, 0.25], ["Nb", "6h", 0.4935, 0.987, 0.25], ["S", "4f", "1/3", "2/3", 0.1265], ["S", "12k", 0.1679, 0.3358, 0.6297]], "relaxed_in": "r²SCAN", "starting_structure": "a guess, made by putting other elements into another crystal's structure, and relaxing or resizing it with learned potentials"}, "ground_state": {"method": "r²SCAN", "program": "our DFT code", "energy_above_hull_meV_per_atom": 0, "magnetic_order": "ferromagnetic", "kind_of_order_is_decided_in_this_method": false}, "notes_on_the_results": {"notes": ["The remaining notes are on the crystal's structure and ground state.", "The magnetic order is undecided, since the lowest states are too close to rank with confidence. DFT often gives a metal weak moments that the real one lacks, so this one's may not be real."]}, "run_times": {"this_property": ["Our DFT code, r²SCAN single point with Bader charges (26 atoms, 256 k-points, spin-polarised): 52 s on 16 vCPUs (AMD EPYC)."]}}